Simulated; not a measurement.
{"property": "nucleation of a metal on a surface: a small cluster, flat against heaped", "metal": "Mo", "atoms": 2, "substrate": "bare TiN(111), ending in Ti", "series": ["Mo clusters on bare TiN(111), ending in Ti, by the number of atoms", "Clusters of 2 atoms on bare TiN(111), ending in Ti, by the metal", "Clusters of 2 Mo atoms, by the substrate"], "slab": "The slab was cut from the bulk crystal, with 7 atomic layers, of which 4 are Ti. The lowest 3 are held at the bulk's places. A held layer of O covers its back. Its cell has 96 atoms. This slab's lowest state is magnetic in r²SCAN+rVV10, and more weakly so in RPBE, which wasn't checked against a measurement.", "method": "Plane-wave PAW DFT, with a dipole correction, a 3×3 k-mesh and 0.15 eV of Gaussian smearing, from which the energies are extrapolated to none. PBEsol (cutoff 510 eV) chose the structures. r²SCAN+rVV10 (570 eV) and RPBE (510 eV) relaxed those again wherever they give a value, with no wider search. All are on r²SCAN+rVV10's lattice. In the DFT code each final energy had a search for lower electronic states with collinear spins, which doesn't try every magnetic order. There is no spin–orbit, zero-point or thermal term, and no vibrations were calculated. The free atom is in each method's lowest state, which needn't be the real atom's.", "search": "The learned potentials PET-MAD-S v1.6.0 and PET-OMat-S v1.0.0 (with D3) and a third one relaxed 350 random, grown and altered starts, and any that split or came within 4.3 Å of its periodic image was dropped. PBEsol at 450 eV on a 2×2 k-mesh shifted off Γ began to relax 7 of their low structures, and went on with 4, of which 2 had the full settings. A potential also chose some of the relaxations' steps, but every structure here ends on DFT's own forces (at most 0.06 eV/Å, or 0.08 in the other relaxed methods).", "definitions": "A cluster is heaped if an atom sits on top of others, or stands over 1.2 Å above one and clearly further from the slab, so an upright one counts. Any other is called flat, and can be tilted, puckered or even three-dimensional. Either may be a saddle. One under which a bond of the slab has parted counts apart, as reacted. Reactions, alloying and defects weren't searched for. But for their difference, the energies are of the lower of flat and heaped, and a positive binding is a gain.", "known_errors": "This method missed our own marks against measurements. In r²SCAN+rVV10, dimers' binding on metals had a median error of 47% (0.09 eV; always guessing the measured median gives 34%), too strong in 6 of 14, with the right sign in 10 of 11 changes over 0.1 eV. Lone atoms' binding, nearly all on metals, had a median error of 26% (0.53 eV; always guessing the measured median gives 15%), too strong in 21 of 26, with the right sign in 48 of 62 changes over 0.1 eV. Whether the flat cluster of six is the lower gave the observed wetting in 50 of 59 pairs, and wrongly said 'wets' in 9 and 'does not wet' in 0, while guessing that metals alone are wetted gets 50. No nitride, silica or passivated face was among these. A search of twice the effort from another seed, on 25 random pairs of this sort, ended over 0.1 eV lower for 8 of 129 structures and as much higher for 1 (by at most 1.2 eV, or 11% of that one's binding against free atoms). It found 6 forms that the first hadn't, and missed 3. With a denser mesh (and a metal one layer thicker) or a wider sheet, the binding per atom of 12 clusters of four against free atoms moved by at most 0.09 eV (2%). Heaped less flat moved by at most 0.11 eV (10% of its mean size), but for one case whose new search missed the lowest heap, by 2.0 eV.", "doubts": ["Some of these results are doubtful; see the notes after them."], "energies_eV": {"binding per atom, against lone adatoms": {"PBEsol": 0.8, "r²SCAN+rVV10": 0.72, "RPBE": 0.73}, "binding of the last atom, against a lone adatom": {"PBEsol": 1.59, "r²SCAN+rVV10": 1.44, "RPBE": 1.46}, "energy per atom over the bulk metal": {"PBEsol": 1.26, "r²SCAN+rVV10": 1.29, "RPBE": 1.0}, "binding per atom, against free atoms": {"PBEsol": 5.86, "r²SCAN+rVV10": 4.69, "RPBE": 4.65}}, "agreement_on_the_sign": {"binding per atom, against lone adatoms": "all 3 methods agree"}, "forms_not_found": {"heaped": "The potentials' search gave no heaped structure, so DFT tried none."}, "structures_in_PBEsol": {"surface_cell_ang": [[10.35, 0.0], [-5.17, 8.96]], "flat": {"shape": "a line", "raised_atoms": 0, "distances_between_neighbours_ang": [2.13], "each_atom's_nearest_in_the_slab_ang": ["Ti 2.56, Ti 2.62, Ti 2.83", "Ti 2.58, Ti 2.59, Ti 2.90"], "heights_over_the_clean_slab's_highest_atom_but_H_ang": [2.07, 2.08], "largest_move_of_a_slab_atom_but_H_ang": 0.1, "bader_charge_e": -1.12, "atoms'_Hirshfeld_moments_muB": [0.0, 0.0], "moment_of_the_cell_muB": 2.3, "work_function_eV": 3.97, "binding_within_the_cluster_lifted_off_and_frozen_eV": 4.13, "binding_of_that_frozen_cluster_to_the_slab_eV": 7.59, "distance_to_its_periodic_image_ang": 8.3, "atoms_from_its_middle_ang": ["Mo 0.75 -0.75 0.00", "Mo -0.75 0.75 0.00"], "nearest_slab_atoms_ang": ["Ti 1.30 0.69 -2.05", "Ti -1.19 2.17 -2.11", "Ti -1.18 -0.75 -2.07", "Ti 1.33 -2.21 -2.10", "N -0.37 0.72 -3.26"]}}, "lone_adatom": {"binding_against_the_free_atom_eV": {"PBEsol": 5.06, "r²SCAN+rVV10": 3.98, "RPBE": 3.92}, "in_PBEsol": {"each_atom's_nearest_in_the_slab_ang": ["Ti 2.46, Ti 2.46, Ti 2.46"], "heights_over_the_clean_slab's_highest_atom_but_H_ang": [1.83], "largest_move_of_a_slab_atom_but_H_ang": 0.09, "bader_charge_e": -0.76, "atoms'_Hirshfeld_moments_muB": [-0.2], "moment_of_the_cell_muB": 3.6, "work_function_eV": 4.39}}, "free_atom's_unpaired_electrons": {"PBEsol": 6.0, "r²SCAN+rVV10": 6.0, "RPBE": 6.0}, "bulk_metal_cohesive_energy_eV": {"PBEsol": 7.12, "r²SCAN+rVV10": 5.99, "RPBE": 5.65}, "clean_slab_in_PBEsol": {"work_function_eV": 4.6}, "notes_on_the_results": {"doubts": ["Under the lone adatom, the slab's own moment changed by -3 μB in PBEsol.", "Under the flat cluster, the slab's own moment changed by -5 μB in PBEsol.", "The program questioned the state or energy of the lone adatom in PBEsol (unconfirmed_state), the lone adatom in r²SCAN+rVV10 (unconfirmed_state), the lone adatom in RPBE (unconfirmed_state), the flat cluster in PBEsol (unconfirmed_state), the flat cluster in r²SCAN+rVV10 (unconfirmed_state) and the flat cluster in RPBE (unconfirmed_state).", "The clean slab is magnetic in PBEsol, r²SCAN+rVV10 and RPBE, which may be an artefact, and the energies there include whatever of that magnetism the metal quenches."]}, "run_times": ["relaxations with a learned potential, and not DFT, 4 runs (97 to 98 atoms): 1 to 12 s each on one shared H100.", "search for a cluster's structures on the learned potential PET-MAD-S v1.6.0, 2 runs (97 to 98 atoms): 112 to 289 s each on 8 vCPUs (AMD EPYC, Intel Xeon).", "search for a cluster's structures on the learned potential PET-OMat-S v1.0.0, 2 runs (97 to 98 atoms): 139 to 236 s each on 8 vCPUs (AMD EPYC, Intel Xeon).", "PBEsol points of a first look at a cluster, in the DFT code, 3 runs (97 to 98 atoms): 197 to 243 s each on 16 vCPUs (AMD EPYC).", "PBEsol points of a first look at a cluster (first steps chosen on PET-MAD-S v1.6.0, corrected to them), in the DFT code, 2 runs (97 to 98 atoms): 163 to 186 s each on 16 vCPUs (AMD EPYC).", "PBEsol points of a first look at a cluster (first steps chosen on PET-OMat-S v1.0.0, corrected to them), in the DFT code, 10 runs (97 to 98 atoms): 170 to 384 s each on 16 vCPUs (AMD EPYC).", "PBEsol points that relax a cluster (first steps chosen on PET-OMat-S v1.0.0, corrected to them), in the DFT code, 6 runs (97 to 98 atoms): 107 to 439 s each on 16 vCPUs (AMD EPYC).", "PBEsol points that relax a cluster, in the DFT code (98 atoms): 438 s on 16 vCPUs (AMD EPYC).", "PBEsol points that relax a cluster, with the search for lower states (first steps chosen on PET-OMat-S v1.0.0, corrected to them), in the DFT code, 3 runs (97 to 98 atoms): 433 to 1,102 s each on 32 vCPUs (AMD EPYC, Intel Xeon).", "r²SCAN+rVV10 points that relax a cluster, with the search for lower states (first steps chosen on PET-OMat-S v1.0.0, corrected to them), in the DFT code, 2 runs (97 to 98 atoms): 1,276 to 4,671 s each on 32 vCPUs (AMD EPYC, Intel Xeon).", "RPBE points that relax a cluster, with the search for lower states (first steps chosen on PET-OMat-S v1.0.0, corrected to them), in the DFT code, 2 runs (97 to 98 atoms): 502 to 1,680 s each on 32 vCPUs (AMD EPYC, Intel Xeon).", "PBEsol single points of a cluster lifted off its slab, with the search for lower states, in the DFT code (2 atoms): 19 s on 8 vCPUs (AMD EPYC).", "r²SCAN+rVV10 relaxation of a clean slab (96 atoms): 1,530 s on 16 vCPUs (AMD EPYC).", "PBEsol relaxation of a clean slab, 2 runs (96 atoms): 63 to 603 s each on 16 vCPUs (AMD EPYC).", "test of whether clusters break a slab's bonds, on the learned potential PET-MAD-S v1.6.0 (100 atoms): 170 s on 4 vCPUs (AMD EPYC).", "test of whether clusters break a slab's bonds, on the learned potential PET-OMat-S v1.0.0 (100 atoms): 241 s on 4 vCPUs (AMD EPYC).", "drawing of a cluster's random starts, 14 runs (97 to 102 atoms): 2 to 4 s each on 4 vCPUs (AMD EPYC).", "RPBE relaxation of a clean slab, 2 runs (96 atoms): 60 to 536 s each on 16 vCPUs (AMD EPYC).", "PBEsol single point of a clean slab, with the search for lower states, in the DFT code (96 atoms): 667 s on 16 vCPUs (AMD EPYC).", "PBEsol states of a free atom in the DFT code (1 atoms): 13 s on 8 vCPUs (AMD EPYC).", "PBEsol relaxation of a bulk metal in the DFT code (1 atoms): 8 s on 8 vCPUs (AMD EPYC).", "r²SCAN+rVV10 single point of a clean slab, with the search for lower states, in the DFT code (96 atoms): 1,490 s on 16 vCPUs (AMD EPYC).", "r²SCAN+rVV10 states of a free atom in the DFT code (1 atoms): 34 s on 8 vCPUs (AMD EPYC).", "r²SCAN+rVV10 relaxation of a bulk metal in the DFT code (1 atoms): 11 s on 8 vCPUs (AMD EPYC).", "RPBE single point of a clean slab, with the search for lower states, in the DFT code (96 atoms): 552 s on 16 vCPUs (AMD EPYC).", "RPBE states of a free atom in the DFT code (1 atoms): 12 s on 8 vCPUs (AMD EPYC).", "RPBE relaxation of a bulk metal in the DFT code (1 atoms): 7 s on 8 vCPUs (AMD EPYC)."]}